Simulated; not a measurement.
{"material": "P6₃/mmc MgMoN₂(10-12) on I-4 Cu₂ZnGeTe₄(100)", "family": "junctions of semiconductors and insulators", "design": {"substrate": "Cu2ZnGeTe4", "film": "MgMoN2", "fit": 1}, "method": "One abrupt interface between two stoichiometric slabs in vacuum, at 0 K, with the film strained to the substrate. Indices are on the axes of each space group's standard setting. Each crystal was relaxed beforehand in r²SCAN+rVV10 in VASP. The learned potential PET-MAD ranked its faces and endings, and with D3 chose the arrangement, and but for magnetic metals and some other magnets set the film's thinning and inner displacements and each slab's far face, which DFT holds as they are. r²SCAN+rVV10 in our DFT code (PAW, 480 eV, dipole correction) relaxed up to 6 Å on each side of the interface, and the same atoms of each slab alone, for up to three pairs of endings. The values are those of the pair with the highest work of separation less the cost of its two cuts, which is the potential's less what the bare slabs gain in DFT. Band edges are those of the unstrained bulk crystals in HSE06, plus any spin–orbit shift from r²SCAN in VASP, lined up by the atoms' potentials in each slab's middle, and followed to the interface along any field there.", "check_against_measurements": {"summary": "The valence offsets were compared with published measurements on 103 pairs, whatever face was measured, and the conduction offsets on 40, many of them derived from measured gaps. They were 0.91 and 0.93 eV off (root mean square). Half of the valence offsets were within 0.38 eV, but 19 missed by over 1 eV, and the worst by 3.9 eV. Sorted afterwards, those with a face that is said to be made neutral by a partly filled plane, or with a warning of a field, did no better than predicting no change, and those with a gap of over 6 eV were about 1.2 eV off. The work and the dipole are unchecked. About a fifth of the library was added after this comparison: most of its magnets, ordered alloys and semimetals, every crystal of over 24 atoms, and those with Pr, Nd or a noble gas.", "properties": {"valence offset": {"bar": "missed, with a mean error in a change of 0.92 eV, against a bar of 0.35 and 1.76 for predicting no change", "least_change_taken_as_resolved": "0.95 eV"}, "conduction offset": {"bar": "missed, with a mean error in a change of 0.70 eV, against a bar of 0.35 and 1.42 for predicting no change", "least_change_taken_as_resolved": "0.95 eV"}}}, "warnings": ["Spin–orbit coupling may close or invert Cu₂ZnGeTe₄'s gap, which these edges don't allow for, so they may be out by a few tenths of an eV.", "Nothing tests how far the two crystals would react in time, or whether this interface could be grown. Other faces, endings or oxygen contents can give very different values."], "caution": "Some of these results are doubtful; see the notes after them.", "substrate": {"formula": "Cu2ZnGeTe4", "space_group": "I-4", "lattice_lengths_A": [5.994, 5.994, 11.93], "face": "(100)", "cells_in_the_ending": 1, "outer_planes_before_relaxing": "Te₂, Cu₂ZnGe at 1.6 Å, Te₄ at 3.1 Å (the cut goes through a plane of Te₄, and leaves it partly filled, with Te₂)", "on_the_relaxed_bare_face": "each element's outermost atom lies at a depth of 0.0 Å for Te, 1.4 Å for Ge, 1.6 Å for Zn and 1.9 Å for Cu", "hse06_gap_eV": 0.39, "r2scan_rvv10_gap_without_spin_orbit_coupling_eV": 0.04, "spin_orbit_coupling_included": true, "bare_ionisation_energy_eV": 4.75, "bare_electron_affinity_eV": 4.36}, "film": {"formula": "MgMoN2", "space_group": "P6_3/mmc", "lattice_lengths_A": [2.906, 2.906, 10.504], "face": "(10-12)", "cells_in_the_ending": 1, "outer_planes_before_relaxing": "N, MoN at 1.1 Å, Mg₂N at 1.4 Å, Mo at 1.7 Å", "on_the_relaxed_bare_face": "each element's outermost atom lies at a depth of 0.0 Å for N, 1.0 Å for Mo and 1.0 Å for Mg", "note": "The lattice lengths are the unstrained crystal's, and the bare levels the strained film's.", "hse06_gap_eV": 1.28, "r2scan_rvv10_gap_without_spin_orbit_coupling_eV": 0.87, "spin_orbit_coupling_included": true, "bare_ionisation_energy_eV": 4.55, "bare_electron_affinity_eV": 3.28}, "fit": "2 cells of MgMoN₂(10-12) on 1 of Cu₂ZnGeTe₄(100), with [1-210] along [010], in 71.5 Å² and 224 atoms; the film is strained by +3.1% and +2.4% in the plane and −1.3% along its normal", "values": {"valence_offset_eV": 0.01, "conduction_offset_eV": 0.9, "work_of_separation_J_per_m2": 1.11, "shortest_distance_across_A": 1.87, "interface_dipole_eV": -0.19, "alignment": "between types I and II, as the two valence edges are nearly level"}, "standard_errors": {"valence_offset_eV": 0.2, "conduction_offset_eV": 0.2, "interface_dipole_eV": 0.2}, "definitions": {"valence_offset_eV": "The film's valence edge less the substrate's.", "conduction_offset_eV": "The film's conduction edge less the substrate's.", "work_of_separation_J_per_m2": "The energy to part the interface into two relaxed slabs, with the film still strained.", "shortest_distance_across_A": "The shortest distance between an atom of the substrate and one of the film.", "interface_dipole_eV": "How far joining raises the film's levels against the substrate's, from where a common vacuum level puts them.", "standard_errors": "Rough allowances for tied endings, a field in a slab, charge in r²SCAN's bands or a semimetal's gap on the k-mesh. They aren't statistical, and leave out the method's own error."}, "search": ["the learned potential PET-MAD, with D3's dispersion, relaxed 32 placings of 2 pairs of endings, and has a work of separation of 1.12 J/m² for this one", "Cu₂ZnGeTe₄ ends, before relaxing and in one cell of its face, in Te₂, Cu₂ZnGe at 1.6 Å, Te₄ at 3.1 Å (the cut goes through a plane of Te₄, and leaves it partly filled, with Te₂)", "MgMoN₂ ends, before relaxing and in one cell of its face, in N, MoN at 1.1 Å, Mg₂N at 1.4 Å, Mo at 1.7 Å"], "other_endings": ["in the same DFT with Cu₂ZnGeTe₄ ending in another arrangement of the same planes, which ranks 0.16 J/m² behind: valence offset +0.14 eV, conduction offset +1.03 eV, dipole −0.50 eV and work of separation 0.99 J/m², with a bare ionisation energy of 5.20 eV for Cu₂ZnGeTe₄ and N–Cu nearest across (its joined cell's furthest atom, of Te, moved 1.02 Å; less sure, for charge in r²SCAN's own bands and states deep in a bare slab's gap)"], "bonding": "shortest distance across 1.87 Å (N–Cu, the film's atom first); contacts within 1.17 times their covalent radii and 0.7 Å of both atoms' shortest: N–Cu 2.8 per nm² at 1.87–1.88 Å, Mo–Te 2.8 per nm² at 2.83–2.91 Å, Mg–Te 4.2 per nm² at 2.86–2.91 Å", "structure": {"cell_A": [[5.994, 0.0, 0.0], [0.0, 11.93, 0.0], [0.0, 0.0, 60.48]], "symbols": "Te Te Cu Cu Zn Ge Te Te Te Te Cu Cu Zn Ge Te Te Te Te Cu Cu Zn Ge Te Te Te Te Cu Cu Zn Ge Te Te Te Te Cu Cu Zn Ge Te Te Te Te Cu Cu Zn Ge Te Te Te Te Cu Cu Zn Ge Te Te Te Te Cu Cu Zn Ge Te Te N Mo N Mg Mg N Mo N N Mo N Mg Mg N Mo N N Mo N Mg Mg N Mo N N Mo N Mg Mg N Mo N N Mo N Mg Mg N Mo N N Mo N Mg Mg N Mo N N Mo N Mg Mg N Mo N N Mo N Mg Mg N Mo N N Mo N Mg Mg N Mo N N Mo N Mg Mg N Mo N N Mo N Mg Mg N Mo N N Mo N Mg Mg N Mo N N Mo N Mg Mg N Mo N N Mo N Mg Mg N Mo N N Mo N Mg Mg N Mo N N Mo N Mg Mg N Mo N N Mo N Mg Mg N Mo N N Mo N Mg Mg N Mo N N Mo N Mg Mg N Mo N N Mo N Mg Mg N Mo N", "substrate_atoms": 64, "positions_from_the_learned_potential_A": [[5.0, 1.15, 6.75], [0.99, 11.09, 6.55], [3.01, 5.9, 8.98], [0.44, 9.62, 8.47], [2.9, 0.11, 8.2], [0.54, 3.12, 7.97], [1.39, 7.58, 9.62], [4.64, 4.23, 9.62], [4.41, 10.47, 9.7], [1.52, 1.53, 9.87], [5.96, 11.89, 11.17], [3.03, 3.01, 11.26], [5.92, 5.91, 11.18], [2.98, 8.94, 11.25], [4.5, 1.48, 12.65], [1.43, 10.46, 12.71], [1.56, 4.49, 12.72], [4.49, 7.44, 12.78], [3.0, 5.96, 14.21], [0.0, 8.95, 14.21], [3.0, 0.0, 14.21], [0.0, 2.98, 14.21], [1.5, 7.44, 15.65], [4.43, 4.49, 15.71], [4.56, 10.46, 15.72], [1.49, 1.48, 15.78], [0.0, 0.0, 17.21], [3.0, 2.98, 17.21], [0.0, 5.96, 17.21], [3.0, 8.95, 17.21], [4.5, 1.48, 18.64], [1.43, 10.46, 18.7], [1.56, 4.49, 18.71], [4.49, 7.44, 18.78], [3.0, 5.96, 20.21], [0.0, 8.95, 20.21], [3.0, 0.0, 20.21], [0.0, 2.98, 20.21], [1.5, 7.44, 21.64], [4.43, 4.49, 21.7], [4.56, 10.46, 21.71], [1.49, 1.48, 21.77], [0.0, 0.0, 23.2], [3.0, 2.98, 23.2], [0.0, 5.96, 23.2], [3.0, 8.95, 23.2], [4.5, 1.48, 24.64], [1.43, 10.46, 24.7], [1.56, 4.49, 24.71], [4.49, 7.44, 24.77], [3.07, 5.9, 26.25], [5.94, 8.99, 26.2], [3.08, 11.88, 26.21], [5.95, 3.0, 26.2], [1.53, 7.51, 27.52], [4.38, 4.3, 27.76], [4.6, 10.53, 27.8], [1.33, 1.29, 27.66], [5.67, 0.16, 29.53], [1.91, 1.79, 29.99], [0.08, 5.9, 28.91], [2.69, 9.33, 29.24], [1.18, 4.14, 30.77], [4.18, 7.34, 30.1], [4.08, 5.03, 53.93], [4.08, 6.51, 52.98], [2.58, 8.05, 53.0], [4.08, 9.67, 52.83], [2.58, 3.88, 52.92], [2.58, 11.34, 52.64], [4.09, 0.82, 52.24], [2.58, 5.81, 51.66], [4.08, 2.85, 51.59], [2.58, 7.74, 50.81], [4.08, 9.26, 50.69], [2.58, 10.81, 50.53], [4.08, 4.87, 50.5], [4.08, 0.56, 50.32], [2.58, 2.13, 50.18], [4.08, 6.94, 49.53], [2.58, 4.03, 49.21], [4.08, 8.84, 48.64], [2.58, 10.38, 48.47], [4.08, 0.08, 48.28], [2.58, 6.04, 48.28], [2.58, 1.7, 48.1], [4.08, 3.24, 47.91], [2.58, 8.04, 47.35], [4.08, 5.15, 46.98], [2.58, 9.95, 46.42], [4.08, 11.49, 46.23], [2.58, 1.19, 46.04], [4.08, 7.15, 46.04], [4.08, 2.81, 45.86], [2.58, 4.36, 45.67], [4.08, 9.15, 45.11], [2.58, 6.27, 44.74], [4.08, 11.06, 44.18], [2.58, 0.68, 43.99], [4.08, 2.31, 43.8], [2.58, 8.27, 43.8], [2.58, 3.93, 43.62], [4.08, 5.47, 43.43], [2.58, 10.26, 42.87], [4.08, 7.38, 42.5], [2.58, 0.25, 41.94], [4.08, 1.79, 41.75], [2.58, 3.42, 41.56], [4.08, 9.38, 41.56], [4.08, 5.04, 41.38], [2.58, 6.58, 41.19], [4.08, 11.38, 40.63], [5.58, 8.5, 40.26], [4.08, 1.36, 39.7], [2.58, 2.9, 39.51], [4.08, 4.53, 39.32], [2.58, 10.5, 39.32], [5.58, 6.16, 39.14], [4.08, 7.7, 38.95], [2.58, 0.56, 38.39], [4.08, 9.61, 38.02], [5.58, 2.47, 37.46], [4.08, 4.02, 37.27], [2.58, 5.65, 37.08], [4.08, 11.61, 37.08], [4.08, 7.27, 36.92], [2.58, 8.81, 36.72], [4.08, 1.68, 36.16], [5.58, 10.72, 35.84], [4.08, 3.59, 35.18], [2.57, 5.13, 35.07], [4.08, 6.81, 34.86], [2.59, 0.85, 34.86], [5.57, 8.39, 34.67], [4.08, 9.93, 34.55], [2.59, 2.83, 33.81], [4.07, 11.87, 33.65], [5.58, 4.82, 33.08], [4.09, 6.15, 32.88], [2.58, 7.92, 32.48], [4.08, 1.87, 32.42], [4.08, 9.64, 32.45], [2.58, 11.11, 32.37], [5.55, 0.68, 31.33], [1.08, 5.03, 53.93], [1.09, 6.51, 52.98], [5.58, 8.05, 53.0], [1.08, 9.67, 52.83], [5.58, 3.88, 52.92], [5.57, 11.34, 52.64], [1.09, 0.82, 52.24], [5.58, 5.81, 51.66], [1.09, 2.85, 51.59], [5.58, 7.74, 50.81], [1.08, 9.26, 50.69], [5.58, 10.81, 50.53], [1.09, 4.87, 50.5], [1.08, 0.56, 50.32], [5.58, 2.13, 50.18], [1.08, 6.94, 49.53], [5.58, 4.03, 49.21], [1.08, 8.84, 48.64], [5.58, 10.38, 48.47], [1.08, 0.08, 48.28], [5.58, 6.04, 48.28], [5.58, 1.7, 48.1], [1.08, 3.24, 47.91], [5.58, 8.04, 47.35], [1.08, 5.15, 46.98], [5.58, 9.95, 46.42], [1.08, 11.49, 46.23], [5.58, 1.19, 46.04], [1.08, 7.15, 46.04], [1.08, 2.81, 45.86], [5.58, 4.36, 45.67], [1.08, 9.15, 45.11], [5.58, 6.27, 44.74], [1.08, 11.06, 44.18], [5.58, 0.68, 43.99], [1.08, 2.31, 43.8], [5.58, 8.27, 43.8], [5.58, 3.93, 43.62], [1.08, 5.47, 43.43], [5.58, 10.26, 42.87], [1.08, 7.38, 42.5], [5.58, 0.25, 41.94], [1.08, 1.79, 41.75], [5.58, 3.42, 41.56], [1.08, 9.38, 41.56], [1.08, 5.04, 41.38], [5.58, 6.58, 41.19], [1.08, 11.38, 40.63], [2.58, 8.5, 40.26], [1.08, 1.36, 39.7], [5.58, 2.9, 39.51], [1.08, 4.53, 39.32], [5.58, 10.5, 39.32], [2.58, 6.16, 39.14], [1.08, 7.7, 38.95], [5.58, 0.56, 38.39], [1.08, 9.61, 38.02], [2.58, 2.47, 37.46], [1.08, 4.02, 37.27], [5.58, 5.65, 37.08], [1.08, 11.61, 37.08], [1.08, 7.27, 36.91], [5.58, 8.81, 36.72], [1.08, 1.68, 36.15], [2.58, 10.72, 35.84], [1.08, 3.58, 35.19], [5.59, 5.13, 35.06], [1.09, 6.81, 34.85], [5.57, 0.84, 34.86], [2.59, 8.39, 34.67], [1.08, 9.91, 34.55], [5.57, 2.82, 33.81], [1.09, 11.85, 33.66], [2.62, 4.83, 33.08], [1.09, 6.34, 32.84], [5.62, 7.95, 32.48], [1.04, 1.81, 32.52], [1.09, 9.6, 32.41], [5.58, 11.09, 32.38], [2.59, 0.66, 31.31]], "relaxed_positions_A": [[5.0, 1.15, 6.75], [0.99, 11.09, 6.55], [3.01, 5.9, 8.98], [0.44, 9.62, 8.47], [2.9, 0.11, 8.2], [0.54, 3.12, 7.97], [1.39, 7.58, 9.62], [4.64, 4.23, 9.62], [4.41, 10.47, 9.7], [1.52, 1.53, 9.87], [5.96, 11.89, 11.17], [3.03, 3.01, 11.26], [5.92, 5.91, 11.18], [2.98, 8.94, 11.25], [4.5, 1.48, 12.65], [1.43, 10.46, 12.71], [1.56, 4.49, 12.72], [4.49, 7.44, 12.78], [3.0, 5.96, 14.21], [0.0, 8.95, 14.21], [3.0, 0.0, 14.21], [0.0, 2.98, 14.21], [1.5, 7.44, 15.65], [4.43, 4.49, 15.71], [4.56, 10.46, 15.72], [1.49, 1.48, 15.78], [0.0, 0.0, 17.21], [3.0, 2.98, 17.21], [0.0, 5.96, 17.21], [3.0, 8.95, 17.21], [4.5, 1.48, 18.64], [1.43, 10.46, 18.7], [1.56, 4.49, 18.71], [4.49, 7.44, 18.78], [3.0, 5.96, 20.21], [0.0, 8.95, 20.21], [3.0, 0.0, 20.21], [0.0, 2.98, 20.21], [1.5, 7.44, 21.64], [4.43, 4.49, 21.7], [4.56, 10.46, 21.71], [1.49, 1.48, 21.77], [0.0, 0.0, 23.2], [3.0, 2.98, 23.2], [0.0, 5.96, 23.2], [3.0, 8.95, 23.2], [4.5, 1.48, 24.64], [1.43, 10.46, 24.7], [1.56, 4.49, 24.71], [4.49, 7.44, 24.77], [3.06, 5.9, 26.25], [5.93, 8.98, 26.19], [3.09, 11.88, 26.21], [5.96, 2.99, 26.2], [1.54, 7.54, 27.53], [4.38, 4.32, 27.76], [4.61, 10.51, 27.8], [1.31, 1.26, 27.67], [5.65, 0.09, 29.56], [1.9, 1.81, 30.0], [0.06, 5.96, 28.9], [2.7, 9.34, 29.26], [1.16, 4.13, 30.77], [4.12, 7.31, 30.1], [4.09, 5.01, 53.94], [4.09, 6.5, 52.98], [2.59, 8.03, 53.01], [4.08, 9.65, 52.84], [2.59, 3.86, 52.93], [2.58, 11.32, 52.64], [4.09, 0.81, 52.24], [2.59, 5.8, 51.67], [4.09, 2.84, 51.59], [2.59, 7.73, 50.81], [4.09, 9.25, 50.69], [2.59, 10.8, 50.53], [4.09, 4.85, 50.5], [4.08, 0.55, 50.33], [2.58, 2.12, 50.18], [4.09, 6.92, 49.53], [2.59, 4.02, 49.22], [4.08, 8.82, 48.65], [2.58, 10.36, 48.47], [4.08, 0.06, 48.29], [2.59, 6.03, 48.29], [2.58, 1.68, 48.11], [4.08, 3.23, 47.92], [2.59, 8.02, 47.35], [4.08, 5.14, 46.99], [2.59, 9.93, 46.42], [4.08, 11.48, 46.23], [2.58, 1.18, 46.05], [4.08, 7.14, 46.05], [4.08, 2.8, 45.87], [2.58, 4.34, 45.68], [4.08, 9.14, 45.11], [2.58, 6.25, 44.75], [4.08, 11.05, 44.18], [2.58, 0.66, 43.99], [4.08, 2.29, 43.81], [2.59, 8.25, 43.81], [2.58, 3.91, 43.63], [4.08, 5.46, 43.44], [2.59, 10.25, 42.87], [4.08, 7.37, 42.51], [2.59, 0.23, 41.94], [4.08, 1.77, 41.75], [2.58, 3.4, 41.57], [4.08, 9.37, 41.57], [4.08, 5.03, 41.39], [2.58, 6.57, 41.2], [4.08, 11.36, 40.63], [5.58, 8.48, 40.27], [4.08, 1.35, 39.7], [2.58, 2.89, 39.51], [4.08, 4.52, 39.33], [2.59, 10.48, 39.33], [5.58, 6.14, 39.15], [4.08, 7.68, 38.96], [2.59, 0.55, 38.39], [4.08, 9.6, 38.03], [5.58, 2.46, 37.46], [4.08, 4.0, 37.27], [2.58, 5.63, 37.09], [4.08, 11.6, 37.09], [4.08, 7.26, 36.92], [2.58, 8.8, 36.73], [4.08, 1.67, 36.16], [5.58, 10.71, 35.82], [4.08, 3.56, 35.2], [2.58, 5.12, 35.06], [4.09, 6.83, 34.87], [2.59, 0.83, 34.84], [5.57, 8.4, 34.67], [4.08, 9.92, 34.52], [2.6, 2.82, 33.81], [4.07, 11.85, 33.61], [5.53, 4.82, 33.08], [4.1, 6.21, 32.9], [2.56, 7.9, 32.49], [4.08, 1.89, 32.35], [4.08, 9.65, 32.43], [2.55, 11.08, 32.32], [5.56, 0.69, 31.33], [1.09, 5.01, 53.94], [1.09, 6.5, 52.98], [5.59, 8.03, 53.01], [1.09, 9.65, 52.84], [5.59, 3.86, 52.93], [5.58, 11.32, 52.64], [1.1, 0.81, 52.24], [5.59, 5.8, 51.67], [1.09, 2.84, 51.59], [5.59, 7.73, 50.81], [1.09, 9.25, 50.69], [5.58, 10.8, 50.53], [1.09, 4.85, 50.5], [1.09, 0.55, 50.33], [5.58, 2.12, 50.18], [1.09, 6.92, 49.53], [5.58, 4.02, 49.22], [1.09, 8.82, 48.65], [5.58, 10.36, 48.47], [1.09, 0.06, 48.29], [5.58, 6.03, 48.29], [5.58, 1.68, 48.11], [1.08, 3.23, 47.92], [5.58, 8.02, 47.35], [1.08, 5.14, 46.99], [5.58, 9.93, 46.42], [1.08, 11.48, 46.23], [5.58, 1.18, 46.05], [1.09, 7.14, 46.05], [1.09, 2.8, 45.87], [5.58, 4.34, 45.68], [1.09, 9.14, 45.11], [5.58, 6.25, 44.75], [1.09, 11.05, 44.18], [5.58, 0.66, 43.99], [1.09, 2.29, 43.81], [5.58, 8.25, 43.81], [5.58, 3.91, 43.63], [1.08, 5.46, 43.44], [5.58, 10.25, 42.87], [1.08, 7.37, 42.51], [5.58, 0.23, 41.94], [1.08, 1.77, 41.75], [5.58, 3.4, 41.57], [1.09, 9.37, 41.57], [1.09, 5.03, 41.39], [5.58, 6.57, 41.2], [1.09, 11.36, 40.63], [2.58, 8.48, 40.27], [1.09, 1.35, 39.7], [5.58, 2.89, 39.51], [1.09, 4.52, 39.33], [5.58, 10.48, 39.33], [2.58, 6.14, 39.15], [1.08, 7.68, 38.96], [5.58, 0.55, 38.39], [1.08, 9.6, 38.03], [2.59, 2.46, 37.46], [1.08, 4.0, 37.27], [5.58, 5.63, 37.09], [1.09, 11.6, 37.09], [1.08, 7.26, 36.91], [5.58, 8.8, 36.73], [1.09, 1.67, 36.15], [2.58, 10.71, 35.82], [1.09, 3.57, 35.19], [5.59, 5.11, 35.06], [1.09, 6.81, 34.83], [5.56, 0.83, 34.85], [2.59, 8.39, 34.67], [1.08, 9.9, 34.53], [5.56, 2.82, 33.82], [1.08, 11.84, 33.63], [2.67, 4.82, 33.07], [1.08, 6.32, 32.83], [5.61, 7.92, 32.46], [1.04, 1.8, 32.51], [1.08, 9.56, 32.44], [5.59, 11.07, 32.36], [2.6, 0.66, 31.3]], "largest_force_eV_per_A": 0.074}, "notes_on_the_results": {"known_limit": "Our DFT code often warns that a k-mesh, which is shifted off Γ, lacks the crystal's symmetry. For 107 bulk crystals with that warning, the HSE06 gaps were within 0.1 eV of VASP's. Its effect on the slabs is untested. ", "warnings": ["Cu₂ZnGeTe₄'s bare levels, and so the dipole, are those of its partly filled plane, and may be far from a real surface's. So may the line-up, where the crystals hardly bond.", "Alone, the slab of MgMoN₂ has states deep in its gap, as a face that isn't fully reconstructed does. Its bare levels, the dipole and the work may therefore be far from a real surface's, and so may the line-up where the crystals hardly bond.", "In r²SCAN's narrower gaps the two crystals' bands overlap, so charge that passes between them may make the offsets too small.", "The joined cell has rearranged, moving an atom of Cu in Cu₂ZnGeTe₄ by 1.8 Å, and another search could end elsewhere."]}, "run_times": ["structure search with the learned potential PET-MAD and D3 (224 atoms): 510 s on 16 vCPUs (AMD EPYC).", "r²SCAN+rVV10 potentials and edges of a bulk crystal in our DFT code, 2 runs (8 atoms): 4 to 10 s each on 16 vCPUs (AMD EPYC).", "HSE06 band edges of a bulk crystal in our DFT code, 2 runs (8 atoms): 5 to 16 s each on 16 vCPUs (AMD EPYC).", "r²SCAN+rVV10 relaxation of a slab in our DFT code, 5 runs (64 to 224 atoms): 190 to 3,235 s each on 16 vCPUs (Intel Xeon).", "r²SCAN+rVV10 single point of a slab in our DFT code, 5 runs (64 to 224 atoms): 50 to 535 s each on 16 vCPUs (AMD EPYC, Intel Xeon)."]}